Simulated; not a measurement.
{"formula": "Gd2ZnO4", "space_group": "C2/m", "property": "magnetic ordering temperature, exchange couplings and magnons", "method": {"name": "r²SCAN fit to collinear orders' energies, with a classical Monte Carlo", "program": "The DFT code and UppASD 6.0.2", "known_error": "Our tests had too few crystals with such spins to give its error."}, "notes": ["These values belong to the calculated collinear order, which may well not be the real one, and another order would have others.", "The couplings are from the energies of collinear orders, with the relaxed crystal held. 24 runs were made, in cells of up to 28 atoms. The k-meshes have 24 to 54 points.", "The model leaves out anisotropy, which can hold a collinear order against a small gain.", "The Curie–Weiss temperature is much rougher than an ordering temperature, and can have the wrong sign where couplings compete.", "A coupling's neighbours are the number of such pairs that an atom of its first site has, on average.", "With the same couplings, quantum spins S would have mean-field and Curie–Weiss temperatures (S + 1)/S times as large as these classical ones.", "The model leaves out the spins' dipolar energy, which matters where they order at a few kelvin.", "An element's sites are numbered as they come in the structure.", "The remaining notes are on the crystal's structure and ground state.", "The gap in r²SCAN is typically 20 to 30% too narrow, by our tests.", "r²SCAN can choose the wrong magnetic order, or give one to a crystal that really has none."], "caution": "Some of these results are doubtful; see the notes after them.", "structure": {"cell": {"a": 13.507, "b": 3.605, "c": 9.823, "beta": 120.53}, "sites": [["Gd", "4i", 0.1136, 0, 0.4515], ["Gd", "4i", 0.3444, 0, 0.1867], ["Zn", "4i", 0.3458, 0, 0.7865], ["O", "4i", 0.0796, 0, 0.6546], ["O", "4i", 0.2551, 0, 0.3655], ["O", "4i", 0.2966, 0, 0.9298], ["O", "4i", 0.4525, 0, 0.7212]], "relaxed_in": "r²SCAN", "starting_structure": "a guess, made by putting other elements into another crystal's structure, and relaxing or resizing it with learned potentials"}, "values": {"neel_temperature_K": null, "mean_field_temperature_K": null, "curie_weiss_temperature_K": -20, "model_keeps_the_order": false, "magnon_bandwidth_meV": null, "mean_spins_with_what_they_induce_μB": {"Gd1": 7.0, "Gd2": 7.0}, "chief_couplings": [{"pair": "Gd1–Gd1", "distance_Å": 3.61, "neighbours": 2, "spins": "parallel", "J_meV": -0.58}, {"pair": "Gd1–Gd1", "distance_Å": 3.65, "neighbours": 1, "spins": "parallel", "J_meV": -0.73}, {"pair": "Gd1–Gd1", "distance_Å": 3.76, "neighbours": 2, "spins": "opposed", "J_meV": -0.73}, {"pair": "Gd1–Gd1", "distance_Å": 5.13, "neighbours": 2, "spins": "parallel", "J_meV": -0.02}, {"pair": "Gd2–Gd2", "distance_Å": 3.61, "neighbours": 2, "spins": "parallel", "J_meV": -0.47}, {"pair": "Gd2–Gd2", "distance_Å": 3.7, "neighbours": 2, "spins": "opposed", "J_meV": -0.67}, {"pair": "Gd1–Gd2", "distance_Å": 3.69, "neighbours": 2, "spins": "opposed", "J_meV": -0.65}, {"pair": "Gd1–Gd2", "distance_Å": 3.76, "neighbours": 2, "spins": "opposed", "J_meV": -0.52}, {"pair": "Gd1–Gd2", "distance_Å": 4.97, "neighbours": 1, "spins": "parallel", "J_meV": -0.12}, {"pair": "Gd1–Gd2", "distance_Å": 6.31, "neighbours": 1, "spins": "parallel", "J_meV": 0.01}, {"pair": "Gd1–Gd2", "distance_Å": 6.82, "neighbours": 2, "spins": "opposed", "J_meV": 0.01}]}, "ground_state": {"method": "r²SCAN", "program": "dft", "energy_above_hull_meV_per_atom": 53, "magnetic_order": "antiferromagnetic", "kind_of_order_is_decided_in_this_method": false}, "notes_on_the_results": {"notes": ["They are fitted to E = −Σ J e·e over pairs of unit vectors, so a positive J favours parallel spins. There are 16 couplings, out to 6.8 Å, which take in those of longer bonds. Of the couplings, 5 are too small to tell from none, and taken as none. The fit has no separate term for 4 bonds within that reach. The fit misses the energies by 0.01 meV per spin, where those energies span 3.7 meV per spin.", "All of one atom's couplings add up to: Gd1 +1.73, Gd2 +2.61 meV. In such a sum each counts as positive where it favours this order. In the model, parallel spins lie 3.7 meV per spin above this order, with the structure held.", "Cooled in UppASD, the model ends in a spiral or canted state, 0.03 meV per spin below this order. That gain is 2.2% of the cooled state's energy. In that state the Gd1–Gd1 pairs at 3.61 Å that are parallel in this order have a mean cosine of +0.31, and the Gd1–Gd2 pairs at 3.69 Å that are opposed in this order have a mean cosine of −0.80.", "In a classical Monte Carlo (UppASD) the cooled state orders at 3.4 K, against 8.7 K in mean field. Since that state isn't the collinear order that was calculated, neither of its temperatures is given as a value.", "The remaining notes are on the crystal's structure and ground state.", "The magnetic order is undecided, since the lowest states are too close to rank with confidence."]}, "run_times": {"this_property": ["r²SCAN single point, 19 runs (28 atoms, spin-polarised): from 7 s (24 k-points) to 17 s (30 k-points) on 16 vCPUs (AMD EPYC), summing to 3.9 min.", "r²SCAN single point, 5 runs (14 atoms, 54 k-points, spin-polarised): 16 to 27 s each on 4 vCPUs (AMD EPYC), summing to 1.9 min.", "UppASD, classical Heisenberg Monte Carlo temperature scan with the model's ground state (8 spins and 54 couplings per cell, supercells of some thousands of spins): 31 s on 16 vCPUs (AMD EPYC).", "Together these used 79 vCPU-minutes."]}}